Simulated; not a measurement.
{"series": "Adsorption of the compounds MCl4 on hydroxylated monoclinic HfO₂(001), with 7.6 bridging OH per nm², beyond DFT", "what_changes": "the central atom M", "about": "These values are gathered from the members' own records, and the series may have further members that aren't given here. A pair of members is compared in the methods that have both. The methods disagree on it if two put it in opposite orders, each by more than any stated margin, and it's otherwise too close to tell if one is within that margin. Signs are counted likewise. A percentage is null where the mean size is within the margin. Agreement between methods doesn't show that they're right.", "quantities": [{"quantity": "adsorption energy, in eV", "methods_and_checks": ["Plane-wave PAW DFT, with one adsorbate in a periodic slab's cell. A learned potential proposed the poses, r²SCAN+rVV10 relaxed the best, and the other functionals took its lowest structure, which they relaxed again on metals and left as it was elsewhere, so another form may be lower in them. Each value is for the lowest structure found in which the adsorbate stays whole, counted from the clean slab and the free adsorbate, and is negative for binding. A member that reacted in every start, or in effect in its lowest structure, is missing. Reactions weren't searched for and no barrier was calculated, so a member with no remark on a lower product may be only metastable too. Members can also differ in their cell, as each one's coverage shows, and unlike surfaces in their slab's thickness and in how fully they're ended. The methods beyond DFT are single points on r²SCAN+rVV10's structures. The RPA takes the whole slab and PBEsol's orbitals, and rSE adds renormalised single excitations. A CCSD(T)-corrected value is RPA+rSE's on the slab, or failing that r²SCAN+rVV10's, plus CCSD(T)'s difference from it on a capped cluster."], "members": [{"member": "SiCl4", "note": "0.9 per nm²; Si bonded to the surface's O at 1.64 Å, hydrogen-bonded; in r²SCAN+rVV10 its class is unchecked against measurements; in RPA+rSE its class is unchecked against measurements", "RPA+rSE": -1.68, "RPA": -1.38, "r²SCAN+rVV10": -1.7, "rev-vdW-DF2": -1.37, "RPBE-D3": -1.08, "HSE06-D3": -1.89, "ωB97M-V": -1.84}, {"member": "TiCl4", "note": "0.9 per nm²; Ti bonded to the surface's O at 1.90 Å, hydrogen-bonded; in r²SCAN+rVV10 its class is unchecked against measurements; in RPA+rSE its class is unchecked against measurements", "RPA+rSE": -2.36, "RPA": -1.92, "r²SCAN+rVV10": -2.17, "rev-vdW-DF2": -1.72, "RPBE-D3": -1.48, "HSE06-D3": -2.4, "ωB97M-V": -2.3}, {"member": "HfCl4", "note": "0.9 per nm²; Hf bonded to the surface's O at 2.05 Å, hydrogen-bonded, with 1 Hf–Cl bond much stretched; in r²SCAN+rVV10 its class is unchecked against measurements; its own record has a doubt; in RPA+rSE its class is unchecked against measurements", "RPA+rSE": -2.95, "RPA": -2.65, "r²SCAN+rVV10": -2.85, "rev-vdW-DF2": -2.35, "RPBE-D3": -1.93, "HSE06-D3": -3.06, "ωB97M-V": -3.08}], "agreement": {"margin": 0.05, "all methods": {"on_each_member's_sign": {"agree": 3, "disagree": 0}, "on_each_pair's_order": {"agree": 3, "disagree": 0}}, "RPA against RPA+rSE": {"on_each_member's_sign": {"agree": 3, "disagree": 0}, "on_each_pair's_order": {"agree": 3, "disagree": 0}, "mean_difference": 0.347, "mean_absolute_difference_as_percent_of_the_mean_size": 14.9, "mean_absolute_difference_in_changes_between_members_as_percent_of_their_mean_size": 11.0}, "r²SCAN+rVV10 against RPA+rSE": {"on_each_member's_sign": {"agree": 3, "disagree": 0}, "on_each_pair's_order": {"agree": 3, "disagree": 0}, "mean_difference": 0.09, "mean_absolute_difference_as_percent_of_the_mean_size": 4.4, "mean_absolute_difference_in_changes_between_members_as_percent_of_their_mean_size": 16.5}, "rev-vdW-DF2 against RPA+rSE": {"on_each_member's_sign": {"agree": 3, "disagree": 0}, "on_each_pair's_order": {"agree": 3, "disagree": 0}, "mean_difference": 0.517, "mean_absolute_difference_as_percent_of_the_mean_size": 22.2, "mean_absolute_difference_in_changes_between_members_as_percent_of_their_mean_size": 26.0}, "RPBE-D3 against RPA+rSE": {"on_each_member's_sign": {"agree": 3, "disagree": 0}, "on_each_pair's_order": {"agree": 3, "disagree": 0}, "mean_difference": 0.833, "mean_absolute_difference_as_percent_of_the_mean_size": 35.8, "mean_absolute_difference_in_changes_between_members_as_percent_of_their_mean_size": 33.1}, "HSE06-D3 against RPA+rSE": {"on_each_member's_sign": {"agree": 3, "disagree": 0}, "on_each_pair's_order": {"agree": 3, "disagree": 0}, "mean_difference": -0.12, "mean_absolute_difference_as_percent_of_the_mean_size": 5.2, "mean_absolute_difference_in_changes_between_members_as_percent_of_their_mean_size": 13.4}, "ωB97M-V against RPA+rSE": {"on_each_member's_sign": {"agree": 3, "disagree": 0}, "on_each_pair's_order": {"agree": 3, "disagree": 0}, "mean_difference": -0.0767, "mean_absolute_difference_as_percent_of_the_mean_size": 5.0, "mean_absolute_difference_in_changes_between_members_as_percent_of_their_mean_size": 17.3}}}]}